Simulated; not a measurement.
{"series": "Pairs of a vacancy of C with a defect on a site of C in 3C-SiC, at the charge +2", "what_changes": "the partner", "about": "These values are gathered from the members' own records, and the series may have further members that aren't given here. A pair of members is compared in the methods that have both. The methods disagree on it if two put it in opposite orders, each by more than any stated margin, and it's otherwise too close to tell if one is within that margin. Signs are counted likewise. A percentage is null where the mean size is within the margin. Agreement between methods doesn't show that they're right.", "quantities": [{"quantity": "the relaxation volume with the Fermi level tied to the conduction band's edge, in Å³", "methods_and_checks": ["Plane-wave PAW DFT, from supercells' stresses, with each method on its own lattice. Against measurements, and as a share of their mean size, HSE06 missed the volumes of 12 dopants in Si, Ge, GaAs and diamond by 20% on average, the pressure shifts of 16 levels in Si, Ge, GaAs and InP by 19%, and the traceless dipoles of 6 defects in Si and diamond by 26%, with every clear sign right. Most of those levels' shifts are largely the band's own. No other host was checked, and so no oxide or nitride."], "members": [{"member": "O on a site of C", "HSE06": -2.8, "DD-r²SCAN": -2.5, "r²SCAN": -2.4}, {"member": "a vacancy of C", "HSE06": -3.4, "DD-r²SCAN": -2.8, "r²SCAN": -2.7}], "agreement": {"margin": 0.7, "all methods": {"on_each_member's_sign": {"agree": 2, "disagree": 0}, "on_each_pair's_order": {"agree": 0, "disagree": 0, "too_close_to_tell": 1}}, "DD-r²SCAN against HSE06": {"on_each_member's_sign": {"agree": 2, "disagree": 0}, "on_each_pair's_order": {"agree": 0, "disagree": 0, "too_close_to_tell": 1}, "mean_difference": 0.45, "mean_absolute_difference_as_percent_of_the_mean_size": 14.5, "mean_absolute_difference_in_changes_between_members_as_percent_of_their_mean_size": null}, "r²SCAN against HSE06": {"on_each_member's_sign": {"agree": 2, "disagree": 0}, "on_each_pair's_order": {"agree": 0, "disagree": 0, "too_close_to_tell": 1}, "mean_difference": 0.55, "mean_absolute_difference_as_percent_of_the_mean_size": 17.7, "mean_absolute_difference_in_changes_between_members_as_percent_of_their_mean_size": null}}}]}